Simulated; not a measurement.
{"formula": "FrK5F6", "space_group": "C2/m", "property": "effective masses", "method": {"name": "r²SCAN without spin–orbit coupling or phonons, as the bare bands' conductivity masses, averaged over each edge's carriers at 300 K", "program": "The DFT code and BoltzTraP2 26.3.1"}, "notes": ["A carrier's mass is the harmonic mean over directions.", "The distance to the next band is the least at one k-point, among the states within 0.1 eV of the edge.", "Spin–orbit coupling on its heavy atoms can change the masses markedly.", "Values are capped at 50 mₑ. A heavier mass is only rough, and the interpolation's noise can make it far too light.", "Coordinates of k are in the reciprocal axes of the conventional cell.", "The remaining notes are on the crystal's structure and ground state.", "Nearly all the compounds of Fr from which the hull is built are copies of like elements' compounds, so a missing competing phase is likelier than usual.", "The gap of a halide in r²SCAN is typically 25 to 35% too narrow, by our tests.", "With spin–orbit coupling a gap in r²SCAN is usually too narrow, so it needn't be nearer the real one than the gap without."], "caution": "Some of these results are doubtful; see the notes after them.", "values": {"electron_mass_mₑ": 0.5, "electron_masses_by_direction_mₑ": {"at 20° from the normal to the ab plane": 0.49, "across that direction": 0.5}, "electron_density_of_states_mass_mₑ": 0.49, "effective_density_of_conduction_states_at_300_K_per_cm3": 8.6e+18, "conduction_bottom_at": "Γ", "distance_to_the_next_conduction_band_eV": 1.96, "hole_mass_mₑ": 23, "hole_masses_by_direction_mₑ": {"at 2° from [10−1]": 12, "at 2° from [101]": 26, "along b": "over 50"}, "hole_density_of_states_mass_mₑ": 37, "effective_density_of_valence_states_at_300_K_per_cm3": 5.7e+21, "valence_top_at": "zone-boundary point k = (0, 1, 0.5)", "distance_to_the_next_valence_band_eV": 0.0}, "structure": {"cell": {"a": 6.731, "b": 11.629, "c": 6.705, "beta": 109.72}, "sites": [["Fr", "2a", 0, 0, 0], ["K", "2d", 0, 0.5, 0.5], ["K", "4g", 0, 0.3331, 0], ["K", "4h", 0, 0.1654, 0.5], ["F", "4i", 0.2694, 0, 0.7349], ["F", "8j", 0.2326, 0.32, 0.7408]], "relaxed_in": "r²SCAN", "starting_structure": "a guess, made by putting other elements into another crystal's structure, with its cell estimated from like compounds, by learned potentials and a fit to DFT's volumes"}, "ground_state": {"method": "r²SCAN", "program": "dft", "energy_above_hull_meV_per_atom": 28, "magnetic_order": "none"}, "notes_on_the_results": {"notes": ["Holes, whose edge lies at the zone-boundary point k = (0, 1, 0.5): 11.8 mₑ at 2° from [10−1], 25.8 at 2° from [101] and 230 along b, with a harmonic mean of 23.5. Their density-of-states mass, with all bands and valleys, is 37.2 mₑ. At the edge's own wavevector, the next band lies 0.06 eV lower. Among the states within 0.1 eV of the edge, that vertical distance falls to zero."], "on_the_method": {"known_error": "We have no test on bands as narrow as its holes', whose masses depend strongly on the functional, and whose real carriers often hop as small polarons, while in our tests the electrons' masses of 12 semiconductors were 8% off HSE06's."}}, "run_times": {"this_property": ["r²SCAN single point with band energies, 5 runs (12 atoms, 36 k-points): from 8 s (bands at 68 k-points) to 34 s (bands at 320 k-points) on 16 vCPUs, summing to 81 s.", "BoltzTraP2, band interpolation and Boltzmann transport (12 atoms, 10 bands, 598 irreducible k-points): 9 s on 4 vCPUs (Intel Xeon).", "Together these used 22 vCPU-minutes."]}}